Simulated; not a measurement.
{"formula": "RaAg6F12", "space_group": "R-3m", "property": "band gap", "method": {"name": "HSE06, without phonons or spin–orbit coupling, but for the values that name the coupling", "program": "dft", "known_error": "We have no test on such magnets, and in our tests on 44 magnetic insulators of 3d metals HSE06 missed the measured gap by 0.7 eV on average."}, "notes": ["Whether the gap is direct is judged in the zone of the magnetic cell, which is twice as large as the crystal's primitive cell and folds its bands.", "That is with the moments along c, and is only an estimate, since a magnet's band edges may be other states in the two methods.", "The remaining notes are on the crystal's structure and ground state.", "Nearly all the compounds of Ra from which the hull is built are copies of like elements' compounds, so a missing competing phase is likelier than usual.", "r²SCAN can choose the wrong magnetic order, or give one to a crystal that really has none."], "caution": "The crystal's structure or ground state is in some doubt; see the notes after the results.", "structure": {"cell": {"a": 11.239, "c": 7.732}, "sites": [["Ag", "18h", 0.1247, 0.8753, 0.6534], ["Ra", "3a", 0, 0, 0], ["F", "18f", 0.2512, 0, 0], ["F", "18h", 0.0833, 0.9167, 0.3268]], "relaxed_in": "r²SCAN", "starting_structure": "a guess, made by putting other elements into another crystal's structure, with its cell estimated from like compounds, by learned potentials and a fit to DFT's volumes"}, "values": {"band_gap_eV": 0.73, "gap_type": "indirect", "least_direct_gap_eV": 0.79, "band_gap_with_spin_orbit_eV": 0.72, "sizes_of_the_largest_moments_within_atomic_spheres_μB": {"Ag": 0.52, "F": 0.13}}, "ground_state": {"method": "r²SCAN", "program": "dft", "energy_above_hull_meV_per_atom": 10, "band_gap_eV": 0.17, "band_gap_with_spin_orbit_eV": 0.17, "magnetic_order": "antiferromagnetic"}, "notes_on_the_results": {"notes": ["The gap with spin–orbit coupling is HSE06's, less the 0.01 eV that the coupling takes from the gap in r²SCAN on this structure.", "The coupling changes the ground state's gap by at most a third, and on average narrows its direct gaps by under a third of the least one, so the bands are taken not to be inverted by it.", "The remaining notes are on the crystal's structure and ground state.", "In its magnetic order, a distortion strains the crystal by up to 0.4% and shifts atoms by up to 0.03 Å, which is averaged out in the structure that is given.", "The ground state's band edges weren't searched for again with spin–orbit coupling, so its gap with that may be too wide."]}, "run_times": {"this_property": ["HSE06 single point with band energies, 3 runs (38 atoms, 8 k-points, spin-polarised): from 2.5 min (bands at 3 k-points) to 4.1 min (bands at 5 k-points) on 32 vCPUs (Intel Xeon), summing to 9.8 min.", "PBEsol+U single point, 2 runs (38 atoms, 6 k-points, spin-polarised): 43 to 56 s each on 4 vCPUs (Intel Xeon).", "PBEsol+U search for the lowest filling of the orbitals (38 atoms, 6 k-points, spin-polarised, light settings): 34 s on 4 vCPUs (Intel Xeon).", "Together these used 5.4 vCPU-hours."]}}